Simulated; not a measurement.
{"formula": "Ba3Al4", "space_group": "Immm", "property": "Bader charges", "method": {"name": "r²SCAN, with Bader's analysis of the density", "program": "our DFT code", "known_error": "In our tests on over 100 crystals, our DFT code's and VASP's mean charges of an element differed by 0.01 e in the median, and by about 0.3 e at most, in perchlorates, where our DFT code's match a calculation with all the electrons."}, "notes": ["Sites are numbered by element in the order of the structure's list, and are given only where an element's atoms differ by 0.05 e or more.", "A Bader charge is not an oxidation state: in a salt it's usually smaller, and in an alloy it also counts how the atoms share the space.", "Our own script averages the atoms' charges, and gives any maximum of the density on a bond between two like atoms of a non-metal or metalloid to those atoms.", "Electrons between the atoms, as in an electride, count as an atom's unless the density has a maximum there."], "caution": "The crystal's structure or ground state is in some doubt; see the notes after the results.", "values": {"mean_charges_e": {"Ba": 1.14, "Al": -0.86}, "charges_of_unlike_sites_e": {"Ba1": 1.21, "Ba2": 1.11, "Al1": -0.69, "Al2": -1.02}, "mean_basin_volumes_Å3": {"Ba": 33.9, "Al": 36.9}}, "structure": {"cell": {"a": 4.612, "b": 5.226, "c": 20.702}, "sites": [["Ba", "2a", 0, 0, 0], ["Ba", "4j", 0.5, 0, 0.1828], ["Al", "4i", 0, 0, 0.4352], ["Al", "4j", 0.5, 0, 0.3719]], "relaxed_in": "r²SCAN", "starting_structure": "a guess, made by putting other elements into a known structure and scaling its cell"}, "ground_state": {"method": "r²SCAN", "program": "our DFT code", "energy_above_hull_meV_per_atom": 78, "magnetic_order": "ferromagnetic", "kind_of_order_is_decided_in_this_method": false}, "repeats": [{"of": "Bader's analysis", "report": ["The program critic2 divided VASP's r²SCAN density of our DFT code's structure among the atoms by Bader's method.", "Bader charges, in e, as each element's mean: Ba +1.14 and Al −0.85.", "Where an element's atoms differ, their charges by site are: Ba1 +1.21, Ba2 +1.10, Al1 −0.71 and Al2 −0.99."]}], "notes_on_the_results": {"notes": ["The remaining notes are on the crystal's structure and ground state.", "The magnetic order is undecided, since no order with opposed spins was tried. DFT often gives a metal weak moments that the real one lacks, so this one's may not be real."]}, "run_times": {"this_property": ["Our DFT code, r²SCAN single point with Bader charges (7 atoms, 392 k-points, spin-polarised): 14 s on 16 vCPUs (AMD EPYC)."]}}